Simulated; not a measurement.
{"material": "P2₁/c La₂Si₂O₇(011) on Fm-3m MgS(100)", "family": "junctions of semiconductors and insulators", "design": {"substrate": "MgS", "film": "La2Si2O7", "fit": 1}, "method": "One abrupt interface between two stoichiometric slabs in vacuum, at 0 K, with the film strained to the substrate. Indices are on the axes of each space group's standard setting. Each crystal was relaxed beforehand in r²SCAN+rVV10 in VASP. The learned potential PET-MAD ranked its faces and endings, and with D3 chose the arrangement, and but for magnetic metals and some other magnets set the film's thinning and inner displacements and each slab's far face, which DFT holds as they are. r²SCAN+rVV10 in our DFT code (PAW, 480 eV, dipole correction) relaxed up to 6 Å on each side of the interface, and the same atoms of each slab alone, for up to three pairs of endings. The values are those of the pair with the highest work of separation less the cost of its two cuts, which is the potential's less what the bare slabs gain in DFT. Band edges are those of the unstrained bulk crystals in HSE06, plus any spin–orbit shift from r²SCAN in VASP, lined up by the atoms' potentials in each slab's middle, and followed to the interface along any field there.", "check_against_measurements": {"summary": "The valence offsets were compared with published measurements on 103 pairs, whatever face was measured, and the conduction offsets on 40, many of them derived from measured gaps. They were 0.91 and 0.93 eV off (root mean square). Half of the valence offsets were within 0.38 eV, but 19 missed by over 1 eV, and the worst by 3.9 eV. Sorted afterwards, those with a face that is said to be made neutral by a partly filled plane, or with a warning of a field, did no better than predicting no change, and those with a gap of over 6 eV were about 1.2 eV off. The work and the dipole are unchecked. About a fifth of the library was added after this comparison: most of its magnets, ordered alloys and semimetals, every crystal of over 24 atoms, and those with Pr, Nd or a noble gas.", "properties": {"valence offset": {"bar": "missed, with a mean error in a change of 0.92 eV, against a bar of 0.35 and 1.76 for predicting no change", "least_change_taken_as_resolved": "0.95 eV"}, "conduction offset": {"bar": "missed, with a mean error in a change of 0.70 eV, against a bar of 0.35 and 1.42 for predicting no change", "least_change_taken_as_resolved": "0.95 eV"}}}, "known_limit": "Our DFT code often warns that a k-mesh, which is shifted off Γ, lacks the crystal's symmetry. For 107 bulk crystals with that warning, the HSE06 gaps were within 0.1 eV of VASP's. Its effect on the slabs is untested.", "warnings": ["Only those faces of La₂Si₂O₇ that have small cells were tried, so it may have one of lower energy.", "Nothing tests how far the two crystals would react in time, or whether this interface could be grown. Other faces, endings or oxygen contents can give very different values."], "caution": "Some of these results are doubtful; see the notes after them.", "substrate": {"formula": "MgS", "space_group": "Fm-3m", "lattice_lengths_A": [5.18, 5.18, 5.18], "face": "(100)", "cells_in_the_ending": 1, "outer_planes_before_relaxing": "MgS, MgS at 2.6 Å", "on_the_relaxed_bare_face": "each element's outermost atom lies at a depth of 0.0 Å for S and 0.2 Å for Mg", "hse06_gap_eV": 3.83, "r2scan_rvv10_gap_without_spin_orbit_coupling_eV": 3.46, "spin_orbit_coupling_included": false, "bare_ionisation_energy_eV": 5.99, "bare_electron_affinity_eV": 2.16}, "film": {"formula": "La2Si2O7", "space_group": "P2_1/c", "lattice_lengths_A": [5.424, 8.746, 14.177], "face": "(011)", "cells_in_the_ending": 1, "outer_planes_before_relaxing": "La, La at 0.4 Å, O₂ at 0.9 Å, O₃ at 1.4 Å (the cut goes through a plane of La₂O, and leaves it partly filled, with La)", "on_the_relaxed_bare_face": "each element's outermost atom lies at a depth of 0.0 Å for La, 0.3 Å for O and 1.3 Å for Si", "note": "The lattice lengths are the unstrained crystal's, and the bare levels the strained film's.", "hse06_gap_eV": 6.95, "r2scan_rvv10_gap_without_spin_orbit_coupling_eV": 5.57, "spin_orbit_coupling_included": true, "bare_ionisation_energy_eV": 4.93, "bare_electron_affinity_eV": -2.02}, "fit": "1 cell of La₂Si₂O₇(011) on 6 of MgS(100), with [100] along [001], in 80.5 Å² and 216 atoms; the film is strained by −1.5% and −4.5% in the plane and +2.4% along its normal", "values": {"valence_offset_eV": -1.12, "conduction_offset_eV": 2.0, "work_of_separation_J_per_m2": 0.61, "shortest_distance_across_A": 2.01, "interface_dipole_eV": -2.18, "alignment": "straddling (type I), with the lower conduction edge in MgS and the higher valence edge in MgS"}, "standard_errors": {}, "definitions": {"valence_offset_eV": "The film's valence edge less the substrate's.", "conduction_offset_eV": "The film's conduction edge less the substrate's.", "work_of_separation_J_per_m2": "The energy to part the interface into two relaxed slabs, with the film still strained.", "shortest_distance_across_A": "The shortest distance between an atom of the substrate and one of the film.", "interface_dipole_eV": "How far joining raises the film's levels against the substrate's, from where a common vacuum level puts them."}, "search": ["the learned potential PET-MAD, with D3's dispersion, relaxed 32 placings, and has a work of separation of 0.67 J/m² for this one", "MgS ends, before relaxing and in one cell of its face, in MgS, MgS at 2.6 Å", "La₂Si₂O₇ ends, before relaxing and in one cell of its face, in La, La at 0.4 Å, O₂ at 0.9 Å, O₃ at 1.4 Å (the cut goes through a plane of La₂O, and leaves it partly filled, with La)"], "other_endings": [], "bonding": "shortest distance across 2.01 Å (O–Mg, the film's atom first); contacts within 1.17 times their covalent radii and 0.7 Å of both atoms' shortest: O–Mg 2.5 per nm² at 2.01–2.08 Å, La–S 2.5 per nm² at 2.90–3.12 Å, La–Mg 2.5 per nm² at 3.70–3.81 Å", "structure": {"cell_A": [[3.663, 3.663, 0.0], [-10.989, 10.989, 0.0], [0.0, 0.0, 53.76]], "symbols": "Mg S Mg S Mg S Mg S Mg S Mg S Mg S Mg S Mg S Mg S Mg S Mg S Mg S Mg S Mg S Mg S Mg S Mg S Mg S Mg S Mg S Mg S Mg S Mg S Mg S Mg S Mg S Mg S Mg S Mg S Mg S Mg S Mg S Mg S Mg S Mg S Mg S Mg S Mg S Mg S Mg S Mg S La La O O O O O La O Si O O Si O Si Si O O O La O O O O La O O O Si Si O Si O O Si O La O O O O O La La La La O O O O O La O Si O O Si O Si Si O O O La O O O O La O O O Si Si O Si O O Si O La O O O O O La La La La O O O O O La O Si O O Si O Si Si O O O La O O O O La O O O Si Si O Si O O Si O La O O O O O La La", "substrate_atoms": 84, "positions_from_the_learned_potential_A": [[-3.67, 10.99, 6.99], [-5.5, 9.15, 6.8], [-5.49, 9.16, 9.42], [-7.33, 10.99, 9.49], [-7.33, 7.33, 12.06], [-5.49, 9.16, 12.06], [-5.49, 9.16, 14.65], [-3.66, 7.33, 14.65], [-7.33, 7.33, 17.24], [-5.49, 9.16, 17.24], [-5.46, 9.12, 19.87], [-3.7, 11.02, 19.83], [-3.7, 11.02, 22.31], [-5.5, 9.16, 22.68], [-7.33, 10.99, 6.99], [-5.5, 12.82, 6.8], [-5.49, 12.82, 9.42], [-7.33, 14.65, 9.49], [-7.33, 10.99, 12.06], [-9.16, 9.16, 12.06], [-5.49, 12.82, 14.65], [-7.33, 7.33, 14.65], [-7.33, 10.99, 17.24], [-5.49, 12.82, 17.24], [-5.51, 12.81, 19.86], [-7.32, 10.97, 19.84], [-7.29, 10.88, 22.32], [-5.56, 12.83, 22.53], [-0.0, 7.32, 6.99], [-1.83, 5.49, 6.8], [-1.83, 5.49, 9.42], [-3.66, 7.32, 9.49], [-3.66, 3.66, 12.06], [-1.83, 5.49, 12.06], [-1.83, 5.49, 14.65], [-0.0, 3.66, 14.65], [-3.66, 3.66, 17.24], [-1.83, 5.49, 17.24], [-1.84, 5.54, 19.77], [-3.64, 3.68, 19.84], [-3.69, 3.87, 22.44], [-1.7, 5.47, 22.29], [-3.67, 7.32, 6.99], [-1.83, 9.15, 6.8], [-1.83, 9.16, 9.42], [-3.66, 10.99, 9.49], [-3.66, 7.33, 12.06], [-1.83, 9.16, 12.06], [-5.49, 5.49, 14.65], [-0.0, 7.33, 14.65], [-3.66, 7.33, 17.24], [-1.83, 9.16, 17.24], [-1.86, 9.16, 19.87], [-3.68, 7.32, 19.87], [-3.69, 7.26, 22.67], [-1.97, 9.21, 22.4], [3.66, 3.66, 6.99], [-9.16, 12.82, 6.8], [-9.16, 12.82, 9.42], [-0.0, 3.66, 9.49], [0.0, 0.0, 12.06], [1.83, 1.83, 12.06], [1.83, 1.83, 14.65], [-7.33, 10.99, 14.65], [0.0, 0.0, 17.24], [1.83, 1.83, 17.24], [-9.11, 12.81, 19.8], [0.01, 0.02, 19.81], [0.06, 0.08, 22.26], [-9.09, 12.83, 22.54], [-0.0, 3.66, 6.99], [1.83, 5.49, 6.8], [1.83, 5.49, 9.42], [-0.0, 7.32, 9.49], [-0.0, 3.66, 12.06], [1.83, 5.49, 12.06], [-1.83, 1.83, 14.65], [3.66, 3.66, 14.65], [-0.0, 3.66, 17.24], [1.83, 5.49, 17.24], [1.8, 5.52, 19.87], [0.03, 3.63, 19.78], [0.04, 3.59, 22.2], [1.84, 5.46, 22.59], [-8.48, 9.81, 46.96], [-1.57, 2.94, 46.72], [-4.69, 11.24, 46.66], [-6.35, 9.22, 46.36], [-0.15, 4.9, 46.44], [-3.07, 4.14, 45.89], [-7.91, 11.86, 46.26], [-5.82, 6.93, 45.59], [2.2, 4.67, 45.39], [-5.36, 10.24, 45.58], [-9.88, 9.91, 45.21], [0.36, 2.7, 45.34], [0.65, 4.27, 45.18], [-3.6, 6.55, 44.88], [-7.19, 12.3, 44.87], [-3.72, 4.96, 44.67], [-4.18, 9.41, 44.9], [-1.66, 8.43, 44.57], [-6.22, 11.05, 44.44], [0.42, 0.86, 43.9], [0.22, 4.7, 43.64], [-8.16, 12.67, 43.65], [-5.82, 7.45, 43.42], [-3.01, 4.43, 43.3], [-3.34, 8.17, 42.95], [-7.78, 8.81, 42.36], [2.44, 4.26, 42.19], [-9.71, 10.61, 42.0], [0.83, 4.14, 42.24], [-6.54, 7.81, 42.03], [0.55, 2.56, 41.99], [-3.44, 4.72, 41.78], [-3.31, 6.3, 41.41], [-3.41, 10.14, 41.29], [-8.61, 9.68, 41.31], [-1.31, 8.02, 41.37], [-8.1, 12.93, 41.22], [-5.42, 8.44, 41.06], [0.41, 4.88, 40.87], [-2.43, 4.02, 40.75], [-7.68, 10.64, 40.38], [-5.76, 12.46, 40.19], [-1.02, 2.2, 40.06], [-1.25, 6.06, 39.83], [-5.14, 6.33, 39.62], [-5.37, 10.19, 39.4], [3.04, 3.59, 39.26], [1.3, 1.75, 39.06], [-3.96, 8.37, 38.7], [-6.8, 7.51, 38.58], [-0.97, 3.95, 38.4], [-9.28, 10.44, 38.23], [-1.42, 8.04, 38.08], [2.23, 2.71, 38.15], [0.68, 5.91, 38.16], [-3.07, 6.09, 38.05], [-2.95, 7.67, 37.67], [-6.92, 9.86, 37.5], [0.14, 4.59, 37.41], [-7.22, 8.29, 37.24], [-7.64, 12.88, 37.35], [-5.15, 11.78, 37.18], [1.37, 3.58, 37.09], [-3.0, 4.15, 36.56], [-3.3, 7.97, 36.11], [-0.64, 4.96, 36.05], [-9.14, 10.78, 35.94], [-6.49, 7.77, 35.88], [-6.79, 11.6, 35.43], [-0.16, 1.18, 34.91], [-0.97, 7.64, 34.82], [-2.14, 2.87, 34.64], [-2.57, 7.46, 34.75], [-9.92, 11.16, 34.59], [-2.85, 5.89, 34.5], [-6.84, 8.08, 34.33], [-6.71, 9.66, 33.95], [-6.8, 13.5, 33.83], [-1.02, 2.05, 33.85], [-4.7, 11.37, 33.92], [-0.5, 5.3, 33.77], [-8.82, 11.8, 33.6], [-2.99, 8.24, 33.41], [-5.83, 7.37, 33.3], [-0.09, 3.01, 32.93], [1.83, 4.83, 32.74], [-4.41, 5.55, 32.6], [-4.64, 9.42, 32.38], [-8.53, 9.69, 32.16], [2.22, 2.56, 31.94], [-0.36, 6.94, 31.81], [-2.1, 5.1, 31.61], [-7.36, 11.73, 31.24], [-10.19, 10.86, 31.13], [-4.36, 7.31, 30.94], [-1.69, 2.81, 30.78], [-4.81, 11.39, 30.62], [-1.15, 6.04, 30.71], [-2.83, 9.27, 30.49], [-6.44, 9.43, 30.62], [-6.34, 11.02, 30.21], [0.69, 2.19, 29.98], [-3.29, 7.85, 29.86], [0.37, 0.61, 29.76], [-0.01, 5.14, 30.06], [2.42, 4.2, 29.82], [-1.97, 6.92, 29.65], [-6.48, 7.59, 29.07], [-6.7, 11.26, 28.67], [-4.04, 7.93, 28.43], [-1.82, 3.59, 28.6], [-10.01, 10.91, 28.44], [0.77, 3.96, 28.06], [-3.04, 5.11, 26.65], [-4.4, 10.7, 27.43], [-5.57, 5.73, 26.05], [-6.03, 10.67, 27.29], [-2.34, 3.63, 27.09], [-6.26, 9.06, 27.16], [-10.34, 11.54, 26.93], [1.32, 2.0, 26.96], [0.26, 6.12, 26.83], [-4.14, 5.4, 25.41], [2.72, 4.16, 26.71], [-4.13, 8.64, 26.23], [-1.02, 3.65, 26.14], [-6.57, 11.42, 26.0], [-9.71, 10.75, 25.67], [-3.46, 6.74, 24.7], [-3.89, 4.12, 24.44], [-7.97, 12.98, 25.39], [-1.1, 5.65, 25.08]], "relaxed_positions_A": [[-3.67, 10.99, 6.99], [-5.5, 9.15, 6.8], [-5.49, 9.16, 9.42], [-7.33, 10.99, 9.49], [-7.33, 7.33, 12.06], [-5.49, 9.16, 12.06], [-5.49, 9.16, 14.65], [-3.66, 7.33, 14.65], [-7.33, 7.33, 17.24], [-5.49, 9.16, 17.24], [-5.45, 9.12, 19.9], [-3.7, 11.02, 19.82], [-3.69, 11.02, 22.33], [-5.5, 9.16, 22.66], [-7.33, 10.99, 6.99], [-5.5, 12.82, 6.8], [-5.49, 12.82, 9.42], [-7.33, 14.65, 9.49], [-7.33, 10.99, 12.06], [-9.16, 9.16, 12.06], [-5.49, 12.82, 14.65], [-7.33, 7.33, 14.65], [-7.33, 10.99, 17.24], [-5.49, 12.82, 17.24], [-5.51, 12.81, 19.88], [-7.32, 10.97, 19.84], [-7.28, 10.89, 22.34], [-5.54, 12.83, 22.51], [-0.0, 7.32, 6.99], [-1.83, 5.49, 6.8], [-1.83, 5.49, 9.42], [-3.66, 7.32, 9.49], [-3.66, 3.66, 12.06], [-1.83, 5.49, 12.06], [-1.83, 5.49, 14.65], [0.0, 3.66, 14.65], [-3.66, 3.66, 17.24], [-1.83, 5.49, 17.24], [-1.84, 5.54, 19.79], [-3.64, 3.67, 19.84], [-3.69, 3.87, 22.46], [-1.7, 5.47, 22.29], [-3.67, 7.32, 6.99], [-1.83, 9.15, 6.8], [-1.83, 9.16, 9.42], [-3.66, 10.99, 9.49], [-3.66, 7.33, 12.06], [-1.83, 9.16, 12.06], [-5.49, 5.49, 14.65], [0.0, 7.33, 14.65], [-3.66, 7.33, 17.24], [-1.83, 9.16, 17.24], [-1.85, 9.16, 19.87], [-3.68, 7.32, 19.85], [-3.68, 7.26, 22.71], [-1.96, 9.21, 22.38], [3.66, 3.66, 6.99], [-9.16, 12.82, 6.8], [-9.16, 12.82, 9.42], [-0.0, 3.66, 9.49], [0.0, 0.0, 12.06], [1.83, 1.83, 12.06], [1.83, 1.83, 14.65], [-7.33, 10.99, 14.65], [0.0, 0.0, 17.24], [1.83, 1.83, 17.24], [-9.11, 12.81, 19.82], [0.01, 0.02, 19.81], [0.07, 0.07, 22.29], [-9.08, 12.83, 22.54], [-0.0, 3.66, 6.99], [1.83, 5.49, 6.8], [1.83, 5.49, 9.42], [-0.0, 7.32, 9.49], [0.0, 3.66, 12.06], [1.83, 5.49, 12.06], [-1.83, 1.83, 14.65], [3.66, 3.66, 14.65], [0.0, 3.66, 17.24], [1.83, 5.49, 17.24], [1.8, 5.51, 19.9], [0.04, 3.62, 19.78], [0.04, 3.59, 22.23], [1.85, 5.45, 22.57], [-8.49, 9.82, 47.0], [-1.59, 2.94, 46.76], [-4.71, 11.24, 46.71], [-6.37, 9.23, 46.41], [-0.16, 4.91, 46.49], [-3.09, 4.14, 45.94], [-7.92, 11.87, 46.31], [-5.84, 6.93, 45.64], [2.18, 4.67, 45.43], [-5.38, 10.25, 45.62], [-9.89, 9.92, 45.26], [0.34, 2.71, 45.39], [0.64, 4.28, 45.23], [-3.62, 6.56, 44.93], [-7.2, 12.3, 44.92], [-3.74, 4.96, 44.72], [-4.19, 9.41, 44.94], [-1.67, 8.44, 44.61], [-6.23, 11.05, 44.49], [0.4, 0.87, 43.94], [0.2, 4.7, 43.68], [-8.18, 12.68, 43.7], [-5.84, 7.46, 43.47], [-3.03, 4.44, 43.34], [-3.36, 8.18, 43.0], [-7.8, 8.82, 42.41], [2.43, 4.27, 42.23], [-9.73, 10.61, 42.05], [0.82, 4.15, 42.28], [-6.56, 7.82, 42.08], [0.53, 2.57, 42.04], [-3.46, 4.73, 41.82], [-3.33, 6.31, 41.45], [-3.43, 10.15, 41.33], [-8.63, 9.69, 41.35], [-1.32, 8.03, 41.42], [-8.11, 12.94, 41.27], [-5.44, 8.45, 41.1], [0.39, 4.89, 40.91], [-2.45, 4.02, 40.8], [-7.7, 10.65, 40.43], [-5.78, 12.47, 40.24], [-1.03, 2.21, 40.1], [-1.27, 6.07, 39.88], [-5.16, 6.34, 39.67], [-5.39, 10.2, 39.44], [3.02, 3.59, 39.31], [1.28, 1.75, 39.11], [-3.98, 8.38, 38.74], [-6.81, 7.51, 38.63], [-0.98, 3.96, 38.44], [-9.3, 10.45, 38.28], [-1.44, 8.05, 38.12], [2.21, 2.72, 38.19], [0.67, 5.92, 38.21], [-3.09, 6.09, 38.09], [-2.96, 7.67, 37.72], [-6.94, 9.87, 37.54], [0.12, 4.6, 37.46], [-7.23, 8.3, 37.29], [-7.66, 12.89, 37.4], [-5.17, 11.79, 37.23], [1.35, 3.59, 37.14], [-3.01, 4.15, 36.61], [-3.31, 7.98, 36.16], [-0.66, 4.97, 36.1], [-9.16, 10.79, 35.99], [-6.51, 7.78, 35.93], [-6.81, 11.61, 35.48], [-0.18, 1.19, 34.96], [-0.99, 7.65, 34.87], [-2.16, 2.88, 34.69], [-2.58, 7.47, 34.8], [-9.94, 11.16, 34.63], [-2.87, 5.89, 34.54], [-6.85, 8.09, 34.37], [-6.72, 9.67, 34.0], [-6.82, 13.51, 33.88], [-1.04, 2.06, 33.9], [-4.72, 11.38, 33.97], [-0.52, 5.31, 33.82], [-8.83, 11.8, 33.65], [-3.0, 8.25, 33.46], [-5.84, 7.38, 33.34], [-0.11, 3.02, 32.98], [1.82, 4.84, 32.78], [-4.43, 5.56, 32.65], [-4.66, 9.43, 32.42], [-8.55, 9.69, 32.21], [2.21, 2.57, 31.99], [-0.37, 6.95, 31.85], [-2.12, 5.11, 31.65], [-7.37, 11.73, 31.29], [-10.21, 10.87, 31.18], [-4.38, 7.31, 30.99], [-1.71, 2.81, 30.82], [-4.83, 11.4, 30.67], [-1.16, 6.04, 30.76], [-2.84, 9.27, 30.53], [-6.46, 9.44, 30.66], [-6.36, 11.03, 30.26], [0.68, 2.2, 30.01], [-3.29, 7.85, 29.91], [0.36, 0.62, 29.81], [-0.01, 5.14, 30.11], [2.41, 4.22, 29.84], [-1.98, 6.91, 29.68], [-6.5, 7.59, 29.15], [-6.71, 11.27, 28.71], [-4.05, 7.92, 28.48], [-1.82, 3.58, 28.61], [-10.02, 10.91, 28.47], [0.75, 3.97, 28.12], [-3.08, 5.1, 26.68], [-4.41, 10.69, 27.48], [-5.6, 5.73, 26.02], [-6.04, 10.66, 27.33], [-2.35, 3.63, 27.11], [-6.28, 9.06, 27.2], [-10.37, 11.53, 26.96], [1.27, 2.01, 26.98], [0.25, 6.11, 26.85], [-4.16, 5.4, 25.42], [2.69, 4.13, 26.73], [-4.15, 8.61, 26.3], [-1.05, 3.66, 26.14], [-6.58, 11.41, 26.04], [-9.73, 10.75, 25.69], [-3.48, 6.74, 24.71], [-3.91, 4.12, 24.44], [-8.0, 12.96, 25.46], [-1.13, 5.67, 25.13]], "largest_force_eV_per_A": 0.017}, "notes_on_the_results": {"warnings": ["Alone, the slab of La₂Si₂O₇ has states deep in its gap, as a face that isn't fully reconstructed does. Its bare levels, the dipole and the work may therefore be far from a real surface's, and so may the line-up where the crystals hardly bond.", "The joined cell has rearranged, moving an atom of O in La₂Si₂O₇ by 1.7 Å, and another search could end elsewhere."]}, "run_times": ["structure search with the learned potential PET-MAD and D3 (216 atoms): 555 s on 16 vCPUs (Intel Xeon).", "r²SCAN+rVV10 potentials and edges of a bulk crystal in our DFT code, 2 runs (2 to 44 atoms): 3 to 11 s each on 16 vCPUs (AMD EPYC).", "HSE06 band edges of a bulk crystal in our DFT code (2 atoms): 4 s on 16 vCPUs (AMD EPYC).", "HSE06 band edges of a bulk crystal in our DFT code (44 atoms): 19 s on 60 vCPUs (AMD EPYC).", "r²SCAN+rVV10 relaxation of a slab in our DFT code, 3 runs (84 to 216 atoms): 92 to 1,485 s each on 16 vCPUs (AMD EPYC).", "r²SCAN+rVV10 single point of a slab in our DFT code, 3 runs (84 to 216 atoms): 46 to 304 s each on 16 vCPUs (AMD EPYC)."]}